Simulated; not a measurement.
{"material": "P-4m2 CdZnTe₂(100) [zincblende (110)] on Fd-3m Si(110)", "family": "junctions of semiconductors and insulators", "design": {"substrate": "Si", "film": "CdZnTe2", "fit": 1}, "method": "One abrupt interface between two stoichiometric slabs in vacuum, at 0 K, with the film strained to the substrate. Indices are on the axes of each space group's standard setting. Each crystal was relaxed beforehand in r²SCAN+rVV10 in VASP. The learned potential PET-MAD ranked its faces and endings, and with D3 chose the arrangement, and but for magnetic metals and some other magnets set the film's thinning and inner displacements and each slab's far face, which DFT holds as they are. r²SCAN+rVV10 in our DFT code (PAW, 480 eV, dipole correction) relaxed up to 6 Å on each side of the interface, and the same atoms of each slab alone, for up to three pairs of endings. The values are those of the pair with the highest work of separation less the cost of its two cuts, which is the potential's less what the bare slabs gain in DFT. Band edges are those of the unstrained bulk crystals in HSE06, plus any spin–orbit shift from r²SCAN in VASP, lined up by the atoms' potentials in each slab's middle, and followed to the interface along any field there.", "check_against_measurements": {"summary": "The valence offsets were compared with published measurements on 103 pairs, whatever face was measured, and the conduction offsets on 40, many of them derived from measured gaps. They were 0.91 and 0.93 eV off (root mean square). Half of the valence offsets were within 0.38 eV, but 19 missed by over 1 eV, and the worst by 3.9 eV. Sorted afterwards, those with a face that is said to be made neutral by a partly filled plane, or with a warning of a field, did no better than predicting no change, and those with a gap of over 6 eV were about 1.2 eV off. The work and the dipole are unchecked. About a fifth of the library was added after this comparison: most of its magnets, ordered alloys and semimetals, every crystal of over 24 atoms, and those with Pr, Nd or a noble gas.", "properties": {"valence offset": {"bar": "missed, with a mean error in a change of 0.92 eV, against a bar of 0.35 and 1.76 for predicting no change", "least_change_taken_as_resolved": "0.95 eV"}, "conduction offset": {"bar": "missed, with a mean error in a change of 0.70 eV, against a bar of 0.35 and 1.42 for predicting no change", "least_change_taken_as_resolved": "0.95 eV"}}}, "known_limit": "Our DFT code often warns that a k-mesh, which is shifted off Γ, lacks the crystal's symmetry. For 107 bulk crystals with that warning, the HSE06 gaps were within 0.1 eV of VASP's. Its effect on the slabs is untested.", "warnings": ["Under this face, CdZnTe₂'s ordered cell has planes with unlike shares of Cd and Zn, where a random alloy's are alike. So its bare levels and the values belong to this ordering and ending, and needn't be the alloy's.", "CdZnTe₂ is a small ordered cell, which stands for a crystal whose mixed atoms are usually disordered. Its gap and band edges may differ from a random one's by a few tenths of an eV.", "Nothing tests how far the two crystals would react in time, or whether this interface could be grown. Other faces, endings or oxygen contents can give very different values."], "caution": "Some of these results are doubtful; see the notes after them.", "substrate": {"formula": "Si", "space_group": "Fd-3m", "lattice_lengths_A": [5.431, 5.431, 5.431], "face": "(110)", "cells_in_the_ending": 1, "outer_planes_before_relaxing": "Si₂, Si₂ at 1.9 Å", "hse06_gap_eV": 1.12, "r2scan_rvv10_gap_without_spin_orbit_coupling_eV": 0.72, "spin_orbit_coupling_included": false, "bare_ionisation_energy_eV": 5.53, "bare_electron_affinity_eV": 4.41}, "film": {"formula": "CdZnTe2", "space_group": "P-4m2", "lattice_lengths_A": [4.431, 4.431, 6.381], "face": "(100)", "cells_in_the_ending": 1, "outer_planes_before_relaxing": "ZnTe, CdTe at 2.2 Å", "on_the_relaxed_bare_face": "each element's outermost atom lies at a depth of 0.0 Å for Te, 0.8 Å for Zn and 2.3 Å for Cd", "note": "The lattice lengths are the unstrained crystal's, and the bare levels the strained film's.", "hse06_gap_eV": 1.53, "r2scan_rvv10_gap_without_spin_orbit_coupling_eV": 1.36, "spin_orbit_coupling_included": true, "bare_ionisation_energy_eV": 5.41, "bare_electron_affinity_eV": 3.88}, "fit": "3 cells of CdZnTe₂(100) on 4 of Si(110), with [011] along [1-10], in 83.4 Å² and 164 atoms; the film is strained by +0.1% and −1.7% in the plane and +1.0% along its normal", "values": {"valence_offset_eV": -0.51, "conduction_offset_eV": -0.1, "work_of_separation_J_per_m2": 1.32, "shortest_distance_across_A": 2.32, "interface_dipole_eV": -0.63, "alignment": "between types I and II, as the two conduction edges are nearly level"}, "standard_errors": {}, "definitions": {"valence_offset_eV": "The film's valence edge less the substrate's.", "conduction_offset_eV": "The film's conduction edge less the substrate's.", "work_of_separation_J_per_m2": "The energy to part the interface into two relaxed slabs, with the film still strained.", "shortest_distance_across_A": "The shortest distance between an atom of the substrate and one of the film.", "interface_dipole_eV": "How far joining raises the film's levels against the substrate's, from where a common vacuum level puts them."}, "search": ["the learned potential PET-MAD, with D3's dispersion, relaxed 32 placings of 2 pairs of endings, and has a work of separation of 1.31 J/m² for this one", "Si ends, before relaxing and in one cell of its face, in Si₂, Si₂ at 1.9 Å", "CdZnTe₂ ends, before relaxing and in one cell of its face, in ZnTe, CdTe at 2.2 Å", "CdZnTe₂'s indices are on its ordered cell's axes, and its (100) is the (110) face of its parent zincblende", "the far face of Si, away from the interface, is capped with hydrogen, which the count of atoms includes"], "other_endings": ["in the same DFT with CdZnTe₂ ending in CdTe, ZnTe at 2.2 Å, which ranks 0.09 J/m² behind: valence offset −0.55 eV, conduction offset −0.14 eV, dipole −0.78 eV and work of separation 1.23 J/m², with a bare ionisation energy of 5.30 eV for CdZnTe₂ and Cd–Si nearest across (its joined cell's furthest atom, of Cd, moved 1.19 Å; less sure, for states deep in a bare slab's gap and the start of a reaction or of mixing)"], "bonding": "shortest distance across 2.32 Å (Zn–Si, the film's atom first); contacts within 1.17 times their covalent radii and 0.7 Å of both atoms' shortest: Zn–Si 4.8 per nm² at 2.32–2.42 Å, Te–Si 4.8 per nm² at 2.52–2.69 Å", "structure": {"cell_A": [[7.681, 0.0, 0.0], [0.0, 10.862, 0.0], [0.0, 0.0, 60.48]], "symbols": "Si Si Si Si Si Si Si Si Si Si Si Si Si Si Si Si Si Si Si Si Si Si Si Si H H Si Si Si Si Si Si Si Si Si Si Si Si Si Si Si Si Si Si Si Si Si Si Si Si H H Si Si Si Si Si Si Si Si Si Si Si Si Si Si Si Si Si Si Si Si Si Si Si Si H H Si Si Si Si Si Si Si Si Si Si Si Si Si Si Si Si Si Si Si Si Si Si Si Si H H Cd Te Zn Te Cd Te Zn Te Cd Te Zn Te Cd Te Zn Te Cd Te Zn Te Cd Te Zn Te Cd Te Zn Te Cd Te Zn Te Cd Te Zn Te Cd Te Zn Te Cd Te Zn Te Cd Te Zn Te Cd Te Zn Te Cd Te Zn Te Cd Te Zn Te", "substrate_atoms": 104, "positions_from_the_learned_potential_A": [[0.01, 1.35, 9.14], [1.93, 0.02, 9.13], [1.93, 4.08, 11.03], [0.01, 2.72, 11.03], [0.0, 1.36, 12.95], [1.92, 0.0, 12.95], [1.92, 4.07, 14.86], [0.0, 2.72, 14.86], [0.0, 1.36, 16.78], [1.92, 0.0, 16.78], [1.92, 4.07, 18.7], [0.0, 2.72, 18.7], [0.0, 1.36, 20.62], [1.92, 0.0, 20.62], [1.92, 4.07, 22.54], [0.0, 2.72, 22.54], [0.0, 1.36, 24.46], [1.92, 0.0, 24.46], [1.89, 4.02, 26.36], [7.66, 2.65, 26.42], [0.0, 1.34, 28.4], [1.9, 10.82, 28.4], [2.13, 4.26, 30.26], [0.22, 2.87, 30.2], [0.01, 2.22, 7.92], [1.93, 10.01, 7.92], [0.01, 6.79, 9.14], [1.93, 5.45, 9.13], [1.93, 9.51, 11.03], [0.01, 8.15, 11.03], [0.0, 6.79, 12.95], [1.92, 5.44, 12.95], [1.92, 9.5, 14.86], [0.0, 8.15, 14.86], [0.0, 6.79, 16.78], [1.92, 5.43, 16.78], [1.92, 9.5, 18.7], [0.0, 8.15, 18.7], [0.0, 6.79, 20.62], [1.92, 5.43, 20.62], [1.92, 9.5, 22.54], [0.0, 8.15, 22.54], [0.0, 6.79, 24.46], [1.92, 5.43, 24.46], [1.95, 9.56, 26.4], [0.03, 8.21, 26.34], [0.0, 6.8, 28.18], [1.93, 5.41, 28.23], [1.73, 9.2, 30.16], [7.34, 8.03, 30.16], [0.01, 7.65, 7.92], [1.93, 4.58, 7.92], [3.85, 1.35, 9.14], [5.77, 0.02, 9.13], [5.77, 4.08, 11.03], [3.85, 2.72, 11.03], [3.84, 1.36, 12.95], [5.76, 0.0, 12.95], [5.76, 4.07, 14.86], [3.84, 2.72, 14.86], [3.84, 1.36, 16.78], [5.76, 0.0, 16.78], [5.76, 4.07, 18.7], [3.84, 2.72, 18.7], [3.84, 1.36, 20.62], [5.76, 0.0, 20.62], [5.76, 4.07, 22.54], [3.84, 2.72, 22.54], [3.84, 1.36, 24.46], [5.76, 0.0, 24.46], [5.74, 4.01, 26.34], [3.81, 2.66, 26.43], [3.87, 1.34, 28.44], [5.74, 10.8, 28.42], [6.06, 4.29, 29.99], [4.09, 2.98, 30.19], [3.85, 2.22, 7.92], [5.77, 10.01, 7.92], [3.85, 6.79, 9.14], [5.77, 5.45, 9.13], [5.77, 9.51, 11.03], [3.85, 8.15, 11.03], [3.84, 6.79, 12.95], [5.76, 5.44, 12.95], [5.76, 9.5, 14.86], [3.84, 8.15, 14.86], [3.84, 6.79, 16.78], [5.76, 5.43, 16.78], [5.76, 9.5, 18.7], [3.84, 8.15, 18.7], [3.84, 6.79, 20.62], [5.76, 5.43, 20.62], [5.76, 9.5, 22.54], [3.84, 8.15, 22.54], [3.84, 6.79, 24.46], [5.76, 5.43, 24.46], [5.77, 9.54, 26.4], [3.85, 8.2, 26.35], [3.79, 6.79, 28.19], [5.76, 5.53, 28.09], [5.45, 9.4, 30.34], [3.65, 7.85, 30.25], [3.85, 7.65, 7.92], [5.77, 4.58, 7.92], [0.14, 10.55, 51.84], [5.37, 9.58, 52.56], [4.4, 10.26, 50.23], [1.92, 9.3, 50.16], [0.52, 10.28, 47.94], [5.53, 9.45, 47.94], [4.36, 10.28, 45.7], [1.9, 9.31, 45.7], [0.52, 10.28, 43.47], [5.53, 9.45, 43.47], [4.36, 10.28, 41.23], [1.9, 9.31, 41.23], [0.52, 10.28, 38.99], [5.53, 9.45, 38.99], [4.38, 10.29, 36.8], [1.95, 9.26, 36.8], [0.52, 10.08, 34.59], [5.51, 9.44, 34.57], [4.64, 10.46, 32.31], [1.92, 10.61, 32.23], [2.7, 3.31, 51.84], [0.25, 2.34, 52.56], [6.96, 3.02, 50.23], [4.48, 2.05, 50.16], [3.08, 3.03, 47.94], [0.41, 2.21, 47.94], [6.92, 3.04, 45.7], [4.46, 2.07, 45.7], [3.08, 3.03, 43.47], [0.41, 2.21, 43.47], [6.92, 3.04, 41.23], [4.46, 2.07, 41.23], [3.08, 3.03, 38.99], [0.41, 2.21, 38.99], [6.85, 3.14, 36.87], [4.46, 2.08, 36.77], [3.05, 3.16, 34.6], [0.49, 2.11, 34.84], [7.52, 2.14, 32.36], [4.77, 2.24, 32.55], [5.26, 6.93, 51.84], [2.81, 5.96, 52.56], [1.84, 6.64, 50.23], [7.04, 5.67, 50.16], [5.64, 6.66, 47.94], [2.97, 5.83, 47.94], [1.8, 6.66, 45.7], [7.02, 5.69, 45.7], [5.64, 6.66, 43.47], [2.97, 5.83, 43.47], [1.8, 6.66, 41.23], [7.02, 5.69, 41.23], [5.64, 6.66, 38.99], [2.97, 5.83, 38.99], [1.78, 6.64, 36.76], [6.96, 5.75, 36.63], [5.56, 6.64, 34.32], [2.86, 5.92, 34.37], [2.74, 6.09, 31.68], [6.95, 6.03, 31.83]], "relaxed_positions_A": [[0.01, 1.35, 9.14], [1.93, 0.02, 9.13], [1.93, 4.08, 11.03], [0.01, 2.72, 11.03], [0.0, 1.36, 12.95], [1.92, 0.0, 12.95], [1.92, 4.07, 14.86], [0.0, 2.72, 14.86], [0.0, 1.36, 16.78], [1.92, 0.0, 16.78], [1.92, 4.07, 18.7], [0.0, 2.72, 18.7], [0.0, 1.36, 20.62], [1.92, 0.0, 20.62], [1.92, 4.07, 22.54], [0.0, 2.72, 22.54], [0.0, 1.36, 24.46], [1.92, 0.0, 24.46], [1.89, 4.03, 26.37], [7.66, 2.65, 26.42], [-0.0, 1.34, 28.41], [1.9, 10.82, 28.41], [2.11, 4.26, 30.29], [0.21, 2.86, 30.23], [0.01, 2.22, 7.92], [1.93, 10.01, 7.92], [0.01, 6.79, 9.14], [1.93, 5.45, 9.13], [1.93, 9.51, 11.03], [0.01, 8.15, 11.03], [0.0, 6.79, 12.95], [1.92, 5.44, 12.95], [1.92, 9.5, 14.86], [0.0, 8.15, 14.86], [0.0, 6.79, 16.78], [1.92, 5.43, 16.78], [1.92, 9.5, 18.7], [0.0, 8.15, 18.7], [0.0, 6.79, 20.62], [1.92, 5.43, 20.62], [1.92, 9.5, 22.54], [0.0, 8.15, 22.54], [0.0, 6.79, 24.46], [1.92, 5.43, 24.46], [1.95, 9.56, 26.4], [0.03, 8.21, 26.35], [0.01, 6.8, 28.19], [1.94, 5.4, 28.24], [1.76, 9.18, 30.16], [7.36, 8.03, 30.17], [0.01, 7.65, 7.92], [1.93, 4.58, 7.92], [3.85, 1.35, 9.14], [5.77, 0.02, 9.13], [5.77, 4.08, 11.03], [3.85, 2.72, 11.03], [3.84, 1.36, 12.95], [5.76, 0.0, 12.95], [5.76, 4.07, 14.86], [3.84, 2.72, 14.86], [3.84, 1.36, 16.78], [5.76, 0.0, 16.78], [5.76, 4.07, 18.7], [3.84, 2.72, 18.7], [3.84, 1.36, 20.62], [5.76, 0.0, 20.62], [5.76, 4.07, 22.54], [3.84, 2.72, 22.54], [3.84, 1.36, 24.46], [5.76, 0.0, 24.46], [5.74, 4.0, 26.34], [3.81, 2.66, 26.44], [3.87, 1.34, 28.44], [5.74, 10.8, 28.43], [6.05, 4.28, 30.0], [4.06, 2.98, 30.2], [3.85, 2.22, 7.92], [5.77, 10.01, 7.92], [3.85, 6.79, 9.14], [5.77, 5.45, 9.13], [5.77, 9.51, 11.03], [3.85, 8.15, 11.03], [3.84, 6.79, 12.95], [5.76, 5.44, 12.95], [5.76, 9.5, 14.86], [3.84, 8.15, 14.86], [3.84, 6.79, 16.78], [5.76, 5.43, 16.78], [5.76, 9.5, 18.7], [3.84, 8.15, 18.7], [3.84, 6.79, 20.62], [5.76, 5.43, 20.62], [5.76, 9.5, 22.54], [3.84, 8.15, 22.54], [3.84, 6.79, 24.46], [5.76, 5.43, 24.46], [5.78, 9.55, 26.41], [3.85, 8.19, 26.35], [3.8, 6.79, 28.2], [5.76, 5.52, 28.09], [5.48, 9.42, 30.36], [3.68, 7.86, 30.26], [3.85, 7.65, 7.92], [5.77, 4.58, 7.92], [0.15, 10.56, 51.85], [5.37, 9.58, 52.57], [4.4, 10.26, 50.24], [1.92, 9.3, 50.17], [0.52, 10.28, 47.95], [5.53, 9.46, 47.95], [4.36, 10.29, 45.71], [1.9, 9.31, 45.72], [0.52, 10.28, 43.48], [5.53, 9.46, 43.48], [4.36, 10.29, 41.24], [1.9, 9.31, 41.24], [0.52, 10.28, 39.0], [5.53, 9.46, 39.0], [4.39, 10.3, 36.79], [1.95, 9.27, 36.81], [0.55, 10.08, 34.57], [5.54, 9.43, 34.6], [4.68, 10.46, 32.33], [1.96, 10.61, 32.22], [2.71, 3.32, 51.85], [0.25, 2.34, 52.57], [6.96, 3.02, 50.24], [4.48, 2.06, 50.17], [3.08, 3.04, 47.95], [0.41, 2.22, 47.95], [6.93, 3.05, 45.71], [4.46, 2.07, 45.72], [3.08, 3.04, 43.48], [0.41, 2.22, 43.48], [6.93, 3.05, 41.24], [4.46, 2.07, 41.24], [3.08, 3.04, 39.0], [0.41, 2.22, 39.0], [6.86, 3.15, 36.86], [4.46, 2.09, 36.78], [3.03, 3.19, 34.62], [0.5, 2.1, 34.86], [7.45, 2.21, 32.41], [4.74, 2.24, 32.58], [5.27, 6.94, 51.85], [2.81, 5.96, 52.57], [1.84, 6.64, 50.24], [7.04, 5.68, 50.17], [5.64, 6.66, 47.95], [2.97, 5.84, 47.95], [1.8, 6.67, 45.71], [7.02, 5.69, 45.72], [5.64, 6.66, 43.48], [2.97, 5.84, 43.48], [1.8, 6.67, 41.24], [7.02, 5.69, 41.24], [5.64, 6.66, 39.0], [2.97, 5.84, 39.0], [1.77, 6.64, 36.76], [6.95, 5.76, 36.64], [5.53, 6.64, 34.3], [2.83, 5.95, 34.37], [2.78, 6.1, 31.66], [6.94, 6.02, 31.84]], "largest_force_eV_per_A": 0.043}, "notes_on_the_results": {"warnings": ["Alone, the slab of Si has states deep in its gap, as a face that isn't fully reconstructed does. Its bare levels, the dipole and the work may therefore be far from a real surface's, and so may the line-up where the crystals hardly bond.", "The joined cell has rearranged, moving an atom of Te in CdZnTe₂ by 1.3 Å, and another search could end elsewhere.", "The crystals have begun to react or mix, and the values include that. These atoms have lost at least half of their shortest bonds to their own crystal, and are bonded to the other: 1 Zn of CdZnTe₂ (from Te to Si) and 1 Te of CdZnTe₂ (from Zn to Si)."]}, "run_times": ["structure search with the learned potential PET-MAD and D3 (164 atoms): 392 s on 16 vCPUs (AMD EPYC).", "r²SCAN+rVV10 potentials and edges of a bulk crystal in our DFT code, 2 runs (2 to 4 atoms): 5 s each on 16 vCPUs (AMD EPYC, Intel Xeon).", "HSE06 band edges of a bulk crystal in our DFT code, 2 runs (2 to 4 atoms): 6 to 8 s each on 16 vCPUs (AMD EPYC, Intel Xeon).", "r²SCAN+rVV10 relaxation of a slab in our DFT code, 5 runs (60 to 164 atoms): 33 to 273 s each on 16 vCPUs (AMD EPYC, Intel Xeon).", "r²SCAN+rVV10 single point of a slab in our DFT code, 5 runs (60 to 164 atoms): 54 to 203 s each on 16 vCPUs (AMD EPYC)."]}